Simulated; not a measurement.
{"material": "P4/nmm LaOBr(001) on P4/nmm PbClF(001)", "family": "junctions of semiconductors and insulators", "design": {"substrate": "PbClF", "film": "LaOBr", "fit": 1}, "method": "One abrupt interface between two stoichiometric slabs in vacuum, at 0 K, with the film strained to the substrate. Indices are on the axes of each space group's standard setting. Each crystal was relaxed beforehand in r²SCAN+rVV10 in VASP. The learned potential PET-MAD ranked its faces and endings, and with D3 chose the arrangement, and but for magnetic metals and some other magnets set the film's thinning and inner displacements and each slab's far face, which DFT holds as they are. r²SCAN+rVV10 in our DFT code (PAW, 480 eV, dipole correction) relaxed up to 6 Å on each side of the interface, and the same atoms of each slab alone, for up to three pairs of endings. The values are those of the pair with the highest work of separation less the cost of its two cuts, which is the potential's less what the bare slabs gain in DFT. Band edges are those of the unstrained bulk crystals in HSE06, plus any spin–orbit shift, lined up by the atoms' potentials in each slab's middle, and followed to the interface along any field there. The spin–orbit shifts of PbClF are HSE06's own, on that build. They're how far the whole zone's edges move, against the mean potential, when the coupling is turned on. The spin–orbit shifts of LaOBr are from r²SCAN in VASP.", "check_against_measurements": {"summary": "The valence offsets were compared with published measurements on 103 pairs, whatever face was measured, and the conduction offsets on 40, many of them derived from measured gaps. They were 0.91 and 0.93 eV off (root mean square). Half of the valence offsets were within 0.38 eV, but 19 missed by over 1 eV, and the worst by 3.9 eV. Sorted afterwards, those with a face that is said to be made neutral by a partly filled plane, or with a warning of a field, did no better than predicting no change, and those with a gap of over 6 eV were about 1.2 eV off. The work and the dipole are unchecked. About a fifth of the library was added after this comparison: most of its magnets, ordered alloys and semimetals, every crystal of over 24 atoms, and those with Pr, Nd or a noble gas.", "properties": {"valence offset": {"bar": "missed, with a mean error in a change of 0.92 eV, against a bar of 0.35 and 1.76 for predicting no change", "least_change_taken_as_resolved": "0.95 eV"}, "conduction offset": {"bar": "missed, with a mean error in a change of 0.70 eV, against a bar of 0.35 and 1.42 for predicting no change", "least_change_taken_as_resolved": "0.95 eV"}}}, "warnings": ["Nothing tests how far the two crystals would react in time, or whether this interface could be grown. Other faces, endings or oxygen contents can give very different values."], "caution": "Some of these results are doubtful; see the notes after them.", "substrate": {"formula": "PbClF", "space_group": "P4/nmm", "lattice_lengths_A": [4.088, 4.088, 7.194], "face": "(001)", "cells_in_the_ending": 1, "outer_planes_before_relaxing": "Cl, Pb at 1.0 Å, F₂ at 2.5 Å", "on_the_relaxed_bare_face": "each element's outermost atom lies at a depth of 0.0 Å for Cl, 1.1 Å for Pb and 2.6 Å for F", "hse06_gap_eV": 4.19, "r2scan_rvv10_gap_without_spin_orbit_coupling_eV": 3.88, "spin_orbit_coupling_included": true, "bare_ionisation_energy_eV": 8.15, "bare_electron_affinity_eV": 3.96}, "film": {"formula": "LaOBr", "space_group": "P4/nmm", "lattice_lengths_A": [4.143, 4.143, 7.401], "face": "(001)", "cells_in_the_ending": 1, "outer_planes_before_relaxing": "Br, La at 1.5 Å, O₂ at 2.7 Å", "on_the_relaxed_bare_face": "each element's outermost atom lies at a depth of 0.0 Å for Br, 1.6 Å for La and 2.8 Å for O", "note": "The lattice lengths are the unstrained crystal's, and the bare levels the strained film's.", "hse06_gap_eV": 5.02, "r2scan_rvv10_gap_without_spin_orbit_coupling_eV": 4.18, "spin_orbit_coupling_included": true, "bare_ionisation_energy_eV": 7.65, "bare_electron_affinity_eV": 2.63}, "fit": "1 cell of LaOBr(001) on 1 of PbClF(001), with [010] along [100], in 16.7 Å² and 36 atoms; the film is strained by −1.3% and −1.3% in the plane and +2.4% along its normal", "values": {"valence_offset_eV": 0.53, "conduction_offset_eV": 1.37, "work_of_separation_J_per_m2": 0.47, "shortest_distance_across_A": 3.27, "interface_dipole_eV": 0.03, "alignment": "staggered (type II), with the lower conduction edge in PbClF and the higher valence edge in LaOBr"}, "standard_errors": {}, "definitions": {"valence_offset_eV": "The film's valence edge less the substrate's.", "conduction_offset_eV": "The film's conduction edge less the substrate's.", "work_of_separation_J_per_m2": "The energy to part the interface into two relaxed slabs, with the film still strained.", "shortest_distance_across_A": "The shortest distance between an atom of the substrate and one of the film.", "interface_dipole_eV": "How far joining raises the film's levels against the substrate's, from where a common vacuum level puts them."}, "search": ["the learned potential PET-MAD, with D3's dispersion, relaxed 32 placings, and has a work of separation of 0.51 J/m² for this one", "PbClF ends, before relaxing and in one cell of its face, in Cl, Pb at 1.0 Å, F₂ at 2.5 Å", "LaOBr ends, before relaxing and in one cell of its face, in Br, La at 1.5 Å, O₂ at 2.7 Å"], "other_endings": [], "bonding": "shortest distance across 3.27 Å (Br–Pb, the film's atom first); contacts within 1.17 times their covalent radii and 0.7 Å of both atoms' shortest: none", "structure": {"cell_A": [[4.088, 0.0, 0.0], [0.0, 4.088, 0.0], [0.0, 0.0, 56.0]], "symbols": "Cl Pb F F Pb Cl Cl Pb F F Pb Cl Cl Pb F F Pb Cl Br La O O La Br Br La O O La Br Br La O O La Br", "substrate_atoms": 18, "positions_from_the_learned_potential_A": [[2.05, 0.0, 6.77], [4.08, 2.04, 7.86], [0.0, 0.01, 9.35], [2.05, 2.05, 9.35], [2.04, 0.0, 10.83], [0.0, 2.04, 11.9], [2.04, 0.0, 14.04], [0.0, 2.04, 15.09], [0.0, 0.0, 16.57], [2.04, 2.04, 16.57], [2.04, 0.0, 18.05], [0.0, 2.04, 19.09], [2.04, 0.0, 21.24], [4.08, 2.04, 22.29], [4.09, 0.0, 23.78], [2.04, 2.05, 23.78], [2.04, 0.0, 25.27], [0.0, 2.04, 26.38], [0.0, 2.04, 49.23], [2.05, 4.09, 47.62], [0.01, 4.09, 46.4], [2.05, 2.04, 46.4], [0.0, 2.04, 45.17], [2.05, 4.08, 43.66], [0.0, 2.04, 41.56], [2.05, 4.08, 40.04], [0.0, 4.08, 38.82], [2.05, 2.04, 38.82], [0.0, 2.04, 37.6], [2.05, 4.08, 36.08], [0.0, 2.04, 33.98], [2.05, 4.09, 32.47], [0.01, 4.09, 31.25], [2.05, 2.04, 31.25], [0.0, 2.04, 30.02], [2.04, 4.08, 28.52]], "relaxed_positions_A": [[2.05, 0.0, 6.77], [4.08, 2.04, 7.86], [0.0, 0.01, 9.35], [2.05, 2.05, 9.35], [2.04, 0.0, 10.83], [0.0, 2.04, 11.9], [2.04, 0.0, 14.04], [0.0, 2.04, 15.09], [0.0, 0.0, 16.57], [2.04, 2.04, 16.57], [2.04, 0.0, 18.05], [0.0, 2.04, 19.09], [2.04, 0.0, 21.24], [4.08, 2.04, 22.29], [4.09, 0.0, 23.77], [2.04, 2.04, 23.77], [2.04, 0.0, 25.25], [-0.0, 2.04, 26.36], [0.0, 2.04, 49.23], [2.05, 4.09, 47.62], [0.01, 4.09, 46.4], [2.05, 2.04, 46.4], [0.0, 2.04, 45.17], [2.05, 4.09, 43.66], [0.0, 2.04, 41.56], [2.05, 4.09, 40.04], [0.0, 4.08, 38.82], [2.05, 2.04, 38.82], [0.0, 2.04, 37.6], [2.05, 4.09, 36.08], [0.0, 2.04, 33.98], [2.05, 4.09, 32.46], [0.0, 4.09, 31.24], [2.05, 2.04, 31.24], [0.0, 2.04, 30.01], [2.05, 4.09, 28.52]], "largest_force_eV_per_A": 0.038}, "notes_on_the_results": {"warnings": ["The comparison with measurements had no search of the whole zone, and took every spin–orbit shift from r²SCAN, so it doesn't test how the edges of PbClF are found here."]}, "run_times": ["structure search with the learned potential PET-MAD and D3 (36 atoms): 130 s on 16 vCPUs (Intel Xeon).", "r²SCAN+rVV10 potentials and edges of a bulk crystal in our DFT code, 2 runs (6 atoms): 6 to 14 s each on 16 vCPUs (AMD EPYC, Intel Xeon).", "HSE06 band edges of a bulk crystal in our DFT code, 2 runs (6 atoms): 6 to 7 s each on 16 vCPUs (AMD EPYC).", "r²SCAN+rVV10 relaxation of a slab in our DFT code, 3 runs (18 to 36 atoms): 18 to 30 s each on 16 vCPUs (AMD EPYC).", "r²SCAN+rVV10 single point of a slab in our DFT code, 3 runs (18 to 36 atoms): 9 to 23 s each on 16 vCPUs (AMD EPYC, Intel Xeon).", "HSE06 band edges of PbClF, at listed points and over the zone, in our DFT code (6 atoms): 9 s on 16 vCPUs (AMD EPYC).", "HSE06 band edges of PbClF over the zone, without and with spin–orbit coupling, each started from r²SCAN, in our DFT code (6 atoms): 44 s on 16 vCPUs (Intel Xeon).", "HSE06 band edges of LaOBr, at listed points and over the zone, in our DFT code (6 atoms): 9 s on 16 vCPUs (Intel Xeon)."]}